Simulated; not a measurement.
{"formula": "Mg6PtAu2", "space_group": "P-62m", "property": "Bader charges", "method": {"name": "r²SCAN, with Bader's analysis of the density", "program": "our DFT code", "known_error": "In our tests on over 100 crystals, our DFT code's and VASP's mean charges of an element differed by 0.01 e in the median, and by about 0.3 e at most, in perchlorates, where our DFT code's match a calculation with all the electrons."}, "notes": ["A Bader charge is not an oxidation state: in a salt it's usually smaller, and in an alloy it also counts how the atoms share the space.", "Our own script averages the atoms' charges, and gives any maximum of the density on a bond between two like atoms of a non-metal or metalloid to those atoms.", "Electrons between the atoms, as in an electride, count as an atom's unless the density has a maximum there.", "The values leave out spin–orbit coupling."], "values": {"mean_charges_e": {"Mg": 1.53, "Pt": -3.73, "Au": -2.73}, "mean_basin_volumes_Å3": {"Mg": 6.8, "Pt": 45.9, "Au": 42.6}}, "structure": {"cell": {"a": 7.095, "c": 3.943}, "sites": [["Mg", "3f", 0.3995, 0, 0], ["Mg", "3g", 0.7491, 0, 0.5], ["Pt", "1a", 0, 0, 0], ["Au", "2d", "1/3", "2/3", 0.5]], "relaxed_in": "r²SCAN", "starting_structure": "a guess, made by putting other elements into another crystal's structure, and relaxing or resizing it with learned potentials"}, "ground_state": {"method": "r²SCAN", "program": "our DFT code", "energy_above_hull_meV_per_atom": 0, "magnetic_order": "none"}, "run_times": {"this_property": ["Our DFT code, r²SCAN single point with Bader charges (9 atoms, 637 k-points): 24 s on 4 vCPUs (AMD EPYC)."]}}